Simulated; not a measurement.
{"series": "Pairs of an interstitial H with a defect on a site of Zr in monoclinic ZrO2, at the charge -3", "what_changes": "the partner", "about": "These values are gathered from the members' own records, and the series may have further members that aren't given here. A pair of members is compared in the methods that have both. The methods disagree on it if two put it in opposite orders, each by more than any stated margin, and it's otherwise too close to tell if one is within that margin. Signs are counted likewise. A percentage is null where the mean size is within the margin. Agreement between methods doesn't show that they're right.", "quantities": [{"quantity": "the relaxation volume with the Fermi level tied to the valence band's edge, in Å³", "methods_and_checks": ["Plane-wave PAW DFT, from supercells' stresses, with each method on its own lattice. Against measurements, and as a share of their mean size, HSE06 missed the volumes of 12 dopants in Si, Ge, GaAs and diamond by 20% on average, the pressure shifts of 16 levels in Si, Ge, GaAs and InP by 19%, and the traceless dipoles of 6 defects in Si and diamond by 26%, with every clear sign right. Most of those levels' shifts are largely the band's own. No other host was checked, and so no oxide or nitride."], "members": [{"member": "Ca on a site of Zr", "note": "In the search this pair lay above its separated parts at every Fermi level, so it isn't bound, and would last only while they can't move.", "HSE06": 10.6, "DD-r²SCAN": 14.4, "r²SCAN": 14.3}, {"member": "Mg on a site of Zr", "note": "In the search this pair lay above its separated parts at every Fermi level, so it isn't bound, and would last only while they can't move.", "HSE06": 4.6, "DD-r²SCAN": 8.7, "r²SCAN": 8.5}, {"member": "Sr on a site of Zr", "note": "In the search this pair lay above its separated parts at every Fermi level, so it isn't bound, and would last only while they can't move.", "HSE06": 14.9, "DD-r²SCAN": 18.5, "r²SCAN": 18.6}, {"member": "a vacancy of Zr", "HSE06": 5.3, "DD-r²SCAN": 8.1, "r²SCAN": 7.6}], "agreement": {"margin": 0.7, "all methods": {"on_each_member's_sign": {"agree": 4, "disagree": 0}, "on_each_pair's_order": {"agree": 5, "disagree": 0, "too_close_to_tell": 1}}, "DD-r²SCAN against HSE06": {"on_each_member's_sign": {"agree": 4, "disagree": 0}, "on_each_pair's_order": {"agree": 5, "disagree": 0, "too_close_to_tell": 1}, "mean_difference": 3.58, "mean_absolute_difference_as_percent_of_the_mean_size": 40.4, "mean_absolute_difference_in_changes_between_members_as_percent_of_their_mean_size": 11.3}, "r²SCAN against HSE06": {"on_each_member's_sign": {"agree": 4, "disagree": 0}, "on_each_pair's_order": {"agree": 5, "disagree": 0, "too_close_to_tell": 1}, "mean_difference": 3.4, "mean_absolute_difference_as_percent_of_the_mean_size": 38.4, "mean_absolute_difference_in_changes_between_members_as_percent_of_their_mean_size": 13.3}}}]}